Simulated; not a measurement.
{"property": "how strain changes a point defect's energies", "host": "diamond", "formula": "C", "defect": "B on a site of C paired with Be on a site of C", "symbol": "B_C–Be_C", "method": "Plane-wave PAW DFT, in a supercell of 256 sites with one k-point away from Γ, Gaussian smearing of 0.01 eV and no symmetry, at 0 K and without vibrations, dispersion or spin–orbit coupling. Each charge starts from its own lowest site, structure and spin, which a search of many sites, rebonded shapes and random moves had found in r²SCAN and HSE06, without strain and with an older build. HSE06 relaxed the atoms to 0.005 eV/Å without strain, and to 0.01 at each strain of the series. DD-r²SCAN and r²SCAN each moved the atoms again, without strain. Each method has its own lattice and elastic constants, and its cutoff's middle is 390 eV in HSE06, 450 eV in DD-r²SCAN and 450 eV in r²SCAN. DD-r²SCAN is a dielectric-dependent global hybrid on r²SCAN, whose 17.3% of exact exchange is the inverse of r²SCAN's optical permittivity. G₀W₀ gives only the slope of the host's gap, on r²SCAN's orbitals and lattice and among 6×6×6 k-points. Each relaxed cell was searched for lower electronic states, with an open shell's net spin held. A strained one starts from the unstrained structure and magnetic order, so another form may come lower under strain. Dipoles come from the stress less the perfect supercell's, averaged over the defect's own symmetry. Charged formation energies have Kumagai and Oba's correction, with r²SCAN's static permittivity and its slope in the strain. Their dipoles take the band edge's own slope, in place of the program's estimated offset.", "known_error": "Against measurements, and as a share of their mean size, HSE06 missed the volumes of 12 dopants in Si, Ge, GaAs and diamond by 20% on average, the pressure shifts of 16 levels in Si, Ge, GaAs and InP by 19%, and the traceless dipoles of 6 defects in Si and diamond by 26%, with every clear sign right. Most of those levels' shifts are largely the band's own. No other host was checked, and so no oxide or nitride.", "definitions": "Strain and stress are positive in tension. The conventional cell's a lies along x and its b in the plane of x and y, and tensors are listed as xx, yy, zz, yz, xz and xy. The elastic dipole is minus the formation energy's slope in the strain, with the atoms' chemical potentials fixed. The relaxation volume is that energy's slope in the pressure, where 1 Å³ is 6.24 meV/GPa. It's the crystal's change of volume at a fixed number of sites. An atom's listed neighbours are only its nearest, and may leave out bonds that are over about a tenth longer. A charged defect's values depend on where its electrons go, and have the Fermi level tied to the valence band's top unless they name the conduction band. Where a strain splits either edge, dipoles and slopes take its mean, while the series takes the highest valence state and the lowest conduction one. Under biaxial strain the crystal is a film on the named plane with a free face, and under uniaxial stress a bar along the named direction with free sides, both by linear elasticity. Slopes are for the printed orientation under each equivalent plane or direction. The series takes at each sign the one that lowers the energy most, as if the defect could turn. Each charge is oriented and turned by itself, so the difference of two charges' printed slopes needn't be a level's.", "notes": ["At the charge -2: In the search this pair lay above its separated parts at every Fermi level, so it isn't bound, and would last only while they can't move."], "host_crystal": {"space_group": "Fd-3m", "a_b_c_Å": {"HSE06": [3.545, 3.545, 3.545], "DD-r²SCAN": [3.546, 3.546, 3.546], "r²SCAN": [3.56, 3.56, 3.56]}, "volume_per_atom_Å3": {"HSE06": 5.57, "DD-r²SCAN": 5.57, "r²SCAN": 5.64}, "bulk_modulus_GPa": {"HSE06": 471, "DD-r²SCAN": 471, "r²SCAN": 451}, "elastic_constants_in_HSE06_GPa": {"C11": 1138, "C12": 137, "C44": 609}, "band_gap_eV": {"HSE06": 5.33, "DD-r²SCAN": 5.62, "r²SCAN": 4.36}, "gap_under_pressure_meV_per_GPa": {"HSE06": 5.3, "DD-r²SCAN": 5.4, "r²SCAN": 5.1, "G₀W₀": 6.2}, "dipole_to_add_per_unit_charge_for_the_conduction_band_in_HSE06_eV": [2.5, 2.5, 2.5, 0.0, 0.0, 0.0]}, "states": [{"charge": 0, "net_spin_μB": 1, "structure_in_HSE06": {"point_group_within_0.04_Å": "m", "in_words": "One B has 3 C at 1.53 Å, and lies 0.25 Å from a site of C, which in the perfect crystal has 4 neighbours at a mean 1.53 Å. One Be has 3 C at 1.59 to 1.69 Å, and lies 0.24 Å from a site of C, which in the perfect crystal has 4 neighbours at a mean 1.53 Å. The largest moments, in μB, are 0.27 on C.", "nearest_atoms_Å": ["B 0.60 -0.57 -0.57", "Be -0.60 0.57 0.57", "C -0.48 -1.33 -1.33", "C 1.36 0.51 -1.33", "C 1.36 -1.33 0.51", "C -1.35 1.42 -0.54", "C -1.35 -0.54 1.42", "C 0.58 1.43 1.43"]}, "Bader_charges_and_volumes_in_HSE06": "B +1.85 e and 2.6 Å³; Be +1.60 e and 1.5 Å³", "elastic_dipole_eV": {"HSE06": [14.4, 19.5, 19.5, -7.3, 3.8, 3.8], "DD-r²SCAN": [14.4, 19.8, 19.8, -7.2, 3.8, 3.8], "r²SCAN": [13.8, 18.7, 18.7, -7.0, 3.8, 3.8]}, "relaxation_volume_Å3": {"HSE06": 6.1, "DD-r²SCAN": 6.1, "r²SCAN": 6.1}, "slopes_of_the_formation_energy": {"meV_per_%_of_biaxial_strain": {"(0 0 1), (0 1 0)": {"HSE06": -292, "DD-r²SCAN": -298, "r²SCAN": -285}, "(1 0 0)": {"HSE06": -356, "DD-r²SCAN": -363, "r²SCAN": -345}}, "meV_per_%_of_strain_under_uniaxial_stress": {"[1 1 0], [1 0 1]": {"HSE06": -183, "DD-r²SCAN": -186, "r²SCAN": -179}, "[1 -1 0], [1 0 -1]": {"HSE06": -106, "DD-r²SCAN": -109, "r²SCAN": -102}, "[0 1 1]": {"HSE06": -102, "DD-r²SCAN": -107, "r²SCAN": -99}, "[0 1 -1]": {"HSE06": -250, "DD-r²SCAN": -252, "r²SCAN": -241}}}}, {"charge": -1, "net_spin_μB": 0, "structure_in_HSE06": {"point_group_within_0.04_Å": "3m", "in_words": "One B has 3 C at 1.53 Å, and lies 0.21 Å from a site of C, which in the perfect crystal has 4 neighbours at a mean 1.53 Å. One Be has 3 C at 1.59 Å, and lies 0.29 Å from a site of C, which in the perfect crystal has 4 neighbours at a mean 1.53 Å.", "nearest_atoms_Å": ["B 0.58 0.58 0.58", "Be -0.58 -0.58 -0.58", "C 1.37 1.37 -0.47", "C 1.37 -0.47 1.37", "C -0.47 1.37 1.37", "C -1.36 0.58 -1.36", "C -1.36 -1.36 0.58", "C 0.58 -1.36 -1.36"]}, "Bader_charges_and_volumes_in_HSE06": "B +1.88 e and 2.5 Å³; Be +1.60 e and 1.4 Å³", "elastic_dipole_eV": {"HSE06": [17.1, 17.1, 17.1, -6.0, -6.0, -6.0], "DD-r²SCAN": [17.2, 17.2, 17.2, -5.9, -5.9, -5.9], "r²SCAN": [16.5, 16.5, 16.5, -5.8, -5.8, -5.8]}, "relaxation_volume_Å3": {"HSE06": 5.8, "DD-r²SCAN": 5.9, "r²SCAN": 5.9}, "relaxation_volume_with_the_Fermi_level_at_the_conduction_band_Å3": {"HSE06": 5.0, "DD-r²SCAN": 5.0, "r²SCAN": 5.0}, "slopes_of_the_formation_energy": {"meV_per_%_of_biaxial_strain": {"(0 0 1), (0 1 0), (1 0 0)": {"HSE06": -300, "DD-r²SCAN": -306, "r²SCAN": -294}}, "meV_per_%_of_strain_under_uniaxial_stress": {"[1 1 0], [0 1 1], [1 0 1]": {"HSE06": -88, "DD-r²SCAN": -92, "r²SCAN": -87}, "[1 -1 0], [1 0 -1], [0 1 -1]": {"HSE06": -209, "DD-r²SCAN": -211, "r²SCAN": -203}}}}, {"charge": -2, "net_spin_μB": 1, "structure_in_HSE06": {"point_group_within_0.04_Å": "3m", "in_words": "One B has 3 C at 1.54 Å and 1 Be at 1.79 Å, and lies 0.15 Å from a site of C, which in the perfect crystal has 4 neighbours at a mean 1.53 Å. One Be has 3 C at 1.62 Å and 1 B at 1.79 Å, and lies on a site of C, which in the perfect crystal has 4 neighbours at a mean 1.53 Å. The largest moments, in μB, are 0.36 on B and 0.14 on Be.", "nearest_atoms_Å": ["B 0.52 0.52 0.52", "Be -0.52 -0.52 -0.52", "C 1.34 1.34 -0.49", "C 1.34 -0.49 1.34", "C -0.49 1.34 1.34", "C -1.40 0.51 -1.40", "C -1.40 -1.40 0.51", "C 0.51 -1.40 -1.40"]}, "Bader_charges_and_volumes_in_HSE06": "B +1.36 e and 3.7 Å³; Be +1.57 e and 1.4 Å³", "elastic_dipole_eV": {"HSE06": [17.2, 17.2, 17.2, -3.4, -3.4, -3.4], "DD-r²SCAN": [17.3, 17.3, 17.3, -3.4, -3.4, -3.4], "r²SCAN": [16.6, 16.6, 16.6, -3.3, -3.3, -3.3]}, "relaxation_volume_Å3": {"HSE06": 5.9, "DD-r²SCAN": 5.9, "r²SCAN": 5.9}, "relaxation_volume_with_the_Fermi_level_at_the_conduction_band_Å3": {"HSE06": 4.1, "DD-r²SCAN": 4.2, "r²SCAN": 4.3}, "slopes_of_the_formation_energy": {"meV_per_%_of_biaxial_strain": {"(0 0 1), (0 1 0), (1 0 0)": {"HSE06": -302, "DD-r²SCAN": -308, "r²SCAN": -297}}, "meV_per_%_of_strain_under_uniaxial_stress": {"[1 1 0], [0 1 1], [1 0 1]": {"HSE06": -115, "DD-r²SCAN": -118, "r²SCAN": -113}, "[1 -1 0], [1 0 -1], [0 1 -1]": {"HSE06": -184, "DD-r²SCAN": -187, "r²SCAN": -180}}}}], "levels": [{"transition": "(0/-1)", "above_the_valence_band_eV": {"HSE06": 0.69, "DD-r²SCAN": 0.82, "r²SCAN": 0.41}, "growth_of_its_distance_from_the_valence_band_meV_per_GPa": {"HSE06": -2, "DD-r²SCAN": -2, "r²SCAN": -1}, "growth_of_its_distance_from_the_conduction_band_meV_per_GPa": {"HSE06": 7, "DD-r²SCAN": 7, "r²SCAN": 7}}, {"transition": "(-1/-2)", "above_the_valence_band_eV": {"HSE06": 3.47, "DD-r²SCAN": 3.48, "r²SCAN": 2.89}, "growth_of_its_distance_from_the_valence_band_meV_per_GPa": {"HSE06": 0, "DD-r²SCAN": 0, "r²SCAN": 0}, "growth_of_its_distance_from_the_conduction_band_meV_per_GPa": {"HSE06": 5, "DD-r²SCAN": 5, "r²SCAN": 5}}], "agreement_of_the_methods": "Each of the defect's volumes and slopes has 3 methods. Of the 19 that aren't close to zero, they agree on every sign, and their range is a median 4% of the largest size.", "series_in_HSE06": {"hydrostatic_pressure": {"volume_change_%": [-1.5, 0.0, 1.5], "pressure_GPa": [7.27, 0.0, -6.85], "band_gap_eV": [5.365, 5.327, 5.29], "charge_0": {"change_in_formation_energy_meV": [267, 0, -267], "mean_distance_from_B_to_its_3_nearest_C_Å": [1.52, 1.527, 1.534], "mean_distance_from_Be_to_its_3_nearest_C_Å": [1.614, 1.623, 1.632]}, "charge_-1": {"change_in_formation_energy_meV": [256, 0, -257], "mean_distance_from_B_to_its_3_nearest_C_Å": [1.525, 1.531, 1.538], "mean_distance_from_Be_to_its_3_nearest_C_Å": [1.585, 1.593, 1.602]}, "charge_-2": {"change_in_formation_energy_meV": [259, 0, -259], "mean_distance_from_B_to_its_3_nearest_C_Å": [1.536, 1.543, 1.551], "mean_distance_from_Be_to_its_3_nearest_C_Å": [1.611, 1.62, 1.628]}, "(0/-1)_above_the_valence_band_eV": [0.679, 0.69, 0.7], "(-1/-2)_above_the_valence_band_eV": [3.473, 3.47, 3.468]}, "biaxial_strain_on_(0 0 1)_unless_another_is_named": {"strain_%": [-2.0, -1.0, 0.0, 1.0, 2.0], "stress_GPa": [-26.75, -12.89, 0.0, 11.97, 23.08], "volume_change_per_unit_strain": 1.76, "band_gap_eV": [5.068, 5.2, 5.327, 4.951, 4.59], "rise_of_the_valence_top_beyond_its_mean_slope_meV": [146, 69, 0, 130, 254], "what_spin–orbit_coupling_would_add_to_that_rise_meV": [0, 0, 0, -5, -5], "charge_0": {"plane": ["(0 0 1)", "(0 0 1)", null, "(1 0 0)", "(1 0 0)"], "change_in_formation_energy_meV": [456, 259, 0, -365, -748], "mean_distance_from_B_to_its_3_nearest_C_Å": [1.512, 1.519, 1.527, 1.535, 1.543], "mean_distance_from_Be_to_its_3_nearest_C_Å": [1.602, 1.612, 1.623, 1.634, 1.645]}, "charge_-1": {"change_in_formation_energy_meV": [392, 216, 0, -444, -905], "mean_distance_from_B_to_its_3_nearest_C_Å": [1.518, 1.524, 1.531, 1.539, 1.547], "mean_distance_from_Be_to_its_3_nearest_C_Å": [1.574, 1.583, 1.593, 1.603, 1.614]}, "charge_-2": {"change_in_formation_energy_meV": [289, 158, 0, -569, -1138], "mean_distance_from_B_to_its_3_nearest_C_Å": [1.526, 1.535, 1.543, 1.552, 1.561], "mean_distance_from_Be_to_its_3_nearest_C_Å": [1.6, 1.61, 1.62, 1.63, 1.641]}, "(0/-1)_above_the_valence_band_eV": [0.625, 0.647, 0.69, 0.612, 0.533], "(-1/-2)_above_the_valence_band_eV": [3.368, 3.412, 3.47, 3.345, 3.236]}, "uniaxial_stress_along_[1 1 0]_unless_another_is_named": {"strain_%": [-1.0, 0.0, 1.0], "stress_GPa": [-12.67, 0.0, 11.93], "volume_change_per_unit_strain": 0.87, "band_gap_eV": [5.246, 5.327, 5.129], "rise_of_the_valence_top_beyond_its_mean_slope_meV": [52, 0, 63], "what_spin–orbit_coupling_would_add_to_that_rise_meV": [-4, 0, -4], "charge_0": {"direction": ["[0 1 1]", null, "[0 1 -1]"], "change_in_formation_energy_meV": [88, 0, -247], "mean_distance_from_B_to_its_3_nearest_C_Å": [1.526, 1.527, 1.534], "mean_distance_from_Be_to_its_3_nearest_C_Å": [1.62, 1.623, 1.63]}, "charge_-1": {"direction": ["[1 1 0]", null, "[1 -1 0]"], "change_in_formation_energy_meV": [20, 0, -271], "mean_distance_from_B_to_its_3_nearest_C_Å": [1.53, 1.531, 1.538], "mean_distance_from_Be_to_its_3_nearest_C_Å": [1.59, 1.593, 1.6]}, "charge_-2": {"direction": ["[1 1 0]", null, "[1 -1 0]"], "change_in_formation_energy_meV": [5, 0, -311], "mean_distance_from_B_to_its_3_nearest_C_Å": [1.541, 1.543, 1.549], "mean_distance_from_Be_to_its_3_nearest_C_Å": [1.616, 1.62, 1.626]}, "(0/-1)_above_the_valence_band_eV": [0.621, 0.69, 0.666], "(-1/-2)_above_the_valence_band_eV": [3.455, 3.47, 3.43]}}, "run_times": ["HSE06 relaxation and search for lower states of the perfect supercell, in the DFT code (256 atoms): 571 s on 8 vCPUs (AMD EPYC).", "HSE06 relaxation and search for lower states, in the DFT code, 3 runs (256 atoms): 23 to 27 s each on one H100.", "HSE06 relaxations and searches for lower states under strain of the perfect supercell, in the DFT code, 5 runs (256 atoms): 35 to 60 s each on one H200.", "HSE06 relaxations and searches for lower states under strain of the perfect supercell, in the DFT code, 2 runs (256 atoms): 37 to 60 s each on one H100.", "HSE06 relaxations and searches for lower states under strain, in the DFT code, 3 runs (256 atoms): 122 to 159 s each on one H100.", "DD-r²SCAN relaxation and search for lower states of the perfect supercell, in the DFT code (256 atoms): 37 s on one H200.", "DD-r²SCAN relaxation and search for lower states, in the DFT code, 3 runs (256 atoms): 30 to 35 s each on one H100.", "r²SCAN relaxation and search for lower states of the perfect supercell, in the DFT code (256 atoms): 114 s on 8 vCPUs (AMD EPYC).", "r²SCAN relaxation and search for lower states, in the DFT code, 3 runs (256 atoms): 125 to 246 s each on 8 vCPUs (AMD EPYC 9755)."]}